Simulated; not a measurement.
{"series": "The 180° wall on (11-20), the armchair inversion boundary, in ZnO, on its own relaxed lattice, with a defect at (0.667, 0.333, 0) of the non-polar parent's cell, in a supercell of 240 sites", "what_changes": "the defect", "about": "These values are gathered from the members' own records, and the series may have further members that aren't given here. A pair of members is compared in the methods that have both. The methods disagree on it if two put it in opposite orders, each by more than any stated margin, and it's otherwise too close to tell if one is within that margin. Signs are counted likewise. A percentage is null where the mean size is within the margin. Agreement between methods doesn't show that they're right.", "quantities": [{"quantity": "the defect's binding energy to the wall, in eV", "methods_and_checks": ["Plane-wave PAW DFT at 0 K in the DFT code. The structures are r²SCAN+rVV10's, and the other methods are single points on those, scaled to their own lattices. No measured binding energy was found. In cells of 1.5 to 2.25 times the area, those of 54 cases in wurtzites changed on average by 7% of their mean size (one more took another form), three in PbTiO₃ by 27% and nine in HfO₂ by 23%."], "members": [{"member": "a proton bound to O, with a charge of +1", "note": "Deep in A the defect shifted 1 of the rows beside it by over a third of a reversal. Deep in B the defect shifted 1 of the rows beside it by over a third of a reversal. ", "r²SCAN+rVV10": 0.368, "r²SCAN": 0.326, "PBEsol": 0.317, "LDA": 0.359, "HSE06": 0.286}, {"member": "a vacancy of O, neutral", "r²SCAN+rVV10": 0.097, "r²SCAN": 0.104, "PBEsol": 0.101, "LDA": 0.107, "HSE06": 0.112}, {"member": "a vacancy of O, with a charge of +2", "r²SCAN+rVV10": 0.196, "r²SCAN": 0.175, "PBEsol": 0.171, "LDA": 0.192, "HSE06": 0.145}], "agreement": {"margin": 0.02, "all methods": {"on_each_member's_sign": {"agree": 3, "disagree": 0}, "on_each_pair's_order": {"agree": 3, "disagree": 0}}, "r²SCAN against r²SCAN+rVV10": {"on_each_member's_sign": {"agree": 3, "disagree": 0}, "on_each_pair's_order": {"agree": 3, "disagree": 0}, "mean_difference": -0.0187, "mean_absolute_difference_as_percent_of_the_mean_size": 10.6, "mean_absolute_difference_in_changes_between_members_as_percent_of_their_mean_size": 18.1}, "PBEsol against r²SCAN+rVV10": {"on_each_member's_sign": {"agree": 3, "disagree": 0}, "on_each_pair's_order": {"agree": 3, "disagree": 0}, "mean_difference": -0.024, "mean_absolute_difference_as_percent_of_the_mean_size": 12.1, "mean_absolute_difference_in_changes_between_members_as_percent_of_their_mean_size": 20.3}, "LDA against r²SCAN+rVV10": {"on_each_member's_sign": {"agree": 3, "disagree": 0}, "on_each_pair's_order": {"agree": 3, "disagree": 0}, "mean_difference": -0.001, "mean_absolute_difference_as_percent_of_the_mean_size": 3.5, "mean_absolute_difference_in_changes_between_members_as_percent_of_their_mean_size": 7.0}, "HSE06 against r²SCAN+rVV10": {"on_each_member's_sign": {"agree": 3, "disagree": 0}, "on_each_pair's_order": {"agree": 3, "disagree": 0}, "mean_difference": -0.0393, "mean_absolute_difference_as_percent_of_the_mean_size": 22.4, "mean_absolute_difference_in_changes_between_members_as_percent_of_their_mean_size": 35.8}}}, {"quantity": "the barrier of the step through the defect, as the mean of its two directions, less the clean wall's, in eV", "methods_and_checks": ["Plane-wave PAW DFT at 0 K in the DFT code. The structures are r²SCAN+rVV10's, and the other methods are single points on those, scaled to their own lattices. These barriers are for a periodic cell, and none has been checked against a measurement. In AlN eight defects' effects on one changed by 100% of their mean size, on average, in a cell of twice the area. The wall was held flat, so that all the rows of atoms in one plane reverse together. A wall that moves row by row meets lower barriers."], "members": [{"member": "a proton bound to O, with a charge of +1", "note": "Deep in A the defect shifted 1 of the rows beside it by over a third of a reversal. Deep in B the defect shifted 1 of the rows beside it by over a third of a reversal. ", "r²SCAN+rVV10": -0.097, "r²SCAN": -0.118, "PBEsol": -0.126, "LDA": -0.133, "HSE06": -0.108}, {"member": "a vacancy of O, neutral", "r²SCAN+rVV10": -0.036, "r²SCAN": -0.025, "PBEsol": 0.0, "LDA": -0.002, "HSE06": -0.007}, {"member": "a vacancy of O, with a charge of +2", "r²SCAN+rVV10": -0.288, "r²SCAN": -0.268, "PBEsol": -0.277, "LDA": -0.311, "HSE06": -0.236}], "agreement": {"margin": 0.02, "all methods": {"on_each_member's_sign": {"agree": 2, "disagree": 0, "too_close_to_tell": 1}, "on_each_pair's_order": {"agree": 3, "disagree": 0}}, "r²SCAN against r²SCAN+rVV10": {"on_each_member's_sign": {"agree": 3, "disagree": 0}, "on_each_pair's_order": {"agree": 3, "disagree": 0}, "mean_difference": 0.00333, "mean_absolute_difference_as_percent_of_the_mean_size": 12.4, "mean_absolute_difference_in_changes_between_members_as_percent_of_their_mean_size": 16.3}, "PBEsol against r²SCAN+rVV10": {"on_each_member's_sign": {"agree": 2, "disagree": 0, "too_close_to_tell": 1}, "on_each_pair's_order": {"agree": 3, "disagree": 0}, "mean_difference": 0.006, "mean_absolute_difference_as_percent_of_the_mean_size": 18.1, "mean_absolute_difference_in_changes_between_members_as_percent_of_their_mean_size": 25.8}, "LDA against r²SCAN+rVV10": {"on_each_member's_sign": {"agree": 2, "disagree": 0, "too_close_to_tell": 1}, "on_each_pair's_order": {"agree": 3, "disagree": 0}, "mean_difference": -0.00833, "mean_absolute_difference_as_percent_of_the_mean_size": 22.1, "mean_absolute_difference_in_changes_between_members_as_percent_of_their_mean_size": 27.8}, "HSE06 against r²SCAN+rVV10": {"on_each_member's_sign": {"agree": 2, "disagree": 0, "too_close_to_tell": 1}, "on_each_pair's_order": {"agree": 3, "disagree": 0}, "mean_difference": 0.0233, "mean_absolute_difference_as_percent_of_the_mean_size": 21.9, "mean_absolute_difference_in_changes_between_members_as_percent_of_their_mean_size": 25.0}}}, {"quantity": "the highest climb to pass the defect, in the harder direction, less the clean wall's barrier, in eV", "methods_and_checks": ["Plane-wave PAW DFT at 0 K in the DFT code. The structures are r²SCAN+rVV10's, and the other methods are single points on those, scaled to their own lattices. These barriers are for a periodic cell, and none has been checked against a measurement. In AlN eight defects' effects on one changed by 100% of their mean size, on average, in a cell of twice the area. The wall was held flat, so that all the rows of atoms in one plane reverse together. A wall that moves row by row meets lower barriers."], "members": [{"member": "a proton bound to O, with a charge of +1", "note": "Deep in A the defect shifted 1 of the rows beside it by over a third of a reversal. Deep in B the defect shifted 1 of the rows beside it by over a third of a reversal. ", "r²SCAN+rVV10": 0.389, "r²SCAN": 0.347, "PBEsol": 0.337, "LDA": 0.381, "HSE06": 0.306}, {"member": "a vacancy of O, neutral", "r²SCAN+rVV10": 0.097, "r²SCAN": 0.104, "PBEsol": 0.102, "LDA": 0.107, "HSE06": 0.113}, {"member": "a vacancy of O, with a charge of +2", "r²SCAN+rVV10": 0.2, "r²SCAN": 0.179, "PBEsol": 0.174, "LDA": 0.196, "HSE06": 0.152}], "agreement": {"margin": 0.02, "all methods": {"on_each_member's_sign": {"agree": 3, "disagree": 0}, "on_each_pair's_order": {"agree": 3, "disagree": 0}}, "r²SCAN against r²SCAN+rVV10": {"on_each_member's_sign": {"agree": 3, "disagree": 0}, "on_each_pair's_order": {"agree": 3, "disagree": 0}, "mean_difference": -0.0187, "mean_absolute_difference_as_percent_of_the_mean_size": 10.2, "mean_absolute_difference_in_changes_between_members_as_percent_of_their_mean_size": 16.8}, "PBEsol against r²SCAN+rVV10": {"on_each_member's_sign": {"agree": 3, "disagree": 0}, "on_each_pair's_order": {"agree": 3, "disagree": 0}, "mean_difference": -0.0243, "mean_absolute_difference_as_percent_of_the_mean_size": 12.1, "mean_absolute_difference_in_changes_between_members_as_percent_of_their_mean_size": 19.5}, "LDA against r²SCAN+rVV10": {"on_each_member's_sign": {"agree": 3, "disagree": 0}, "on_each_pair's_order": {"agree": 3, "disagree": 0}, "mean_difference": -0.000667, "mean_absolute_difference_as_percent_of_the_mean_size": 3.2, "mean_absolute_difference_in_changes_between_members_as_percent_of_their_mean_size": 6.2}, "HSE06 against r²SCAN+rVV10": {"on_each_member's_sign": {"agree": 3, "disagree": 0}, "on_each_pair's_order": {"agree": 3, "disagree": 0}, "mean_difference": -0.0383, "mean_absolute_difference_as_percent_of_the_mean_size": 21.4, "mean_absolute_difference_in_changes_between_members_as_percent_of_their_mean_size": 33.9}}}]}